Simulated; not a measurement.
{"material": "P2₁2₁2₁ ZnO₂H₂(001) on Fm-3m Rb₂PtCl₆(100)", "family": "junctions of semiconductors and insulators", "design": {"substrate": "Rb2PtCl6", "film": "ZnO2H2", "fit": 1}, "method": "One abrupt interface between two stoichiometric slabs in vacuum, at 0 K, with the film strained to the substrate. Indices are on the axes of each space group's standard setting. Each crystal was relaxed beforehand in r²SCAN+rVV10 in VASP. The learned potential PET-MAD ranked its faces and endings, and with D3 chose the arrangement, and but for magnetic metals and some other magnets set the film's thinning and inner displacements and each slab's far face, which DFT holds as they are. r²SCAN+rVV10 in our DFT code (PAW, 480 eV, dipole correction) relaxed up to 6 Å on each side of the interface, and the same atoms of each slab alone, for up to three pairs of endings. The values are those of the pair with the highest work of separation less the cost of its two cuts, which is the potential's less what the bare slabs gain in DFT. Band edges are those of the unstrained bulk crystals in HSE06, plus any spin–orbit shift from r²SCAN in VASP, lined up by the atoms' potentials in each slab's middle, and followed to the interface along any field there.", "check_against_measurements": {"summary": "The valence offsets were compared with published measurements on 103 pairs, whatever face was measured, and the conduction offsets on 40, many of them derived from measured gaps. They were 0.91 and 0.93 eV off (root mean square). Half of the valence offsets were within 0.38 eV, but 19 missed by over 1 eV, and the worst by 3.9 eV. Sorted afterwards, those with a face that is said to be made neutral by a partly filled plane, or with a warning of a field, did no better than predicting no change, and those with a gap of over 6 eV were about 1.2 eV off. The work and the dipole are unchecked. About a fifth of the library was added after this comparison: most of its magnets, ordered alloys and semimetals, every crystal of over 24 atoms, and those with Pr, Nd or a noble gas.", "properties": {"valence offset": {"bar": "missed, with a mean error in a change of 0.92 eV, against a bar of 0.35 and 1.76 for predicting no change", "least_change_taken_as_resolved": "0.95 eV"}, "conduction offset": {"bar": "missed, with a mean error in a change of 0.70 eV, against a bar of 0.35 and 1.42 for predicting no change", "least_change_taken_as_resolved": "0.95 eV"}}}, "known_limit": "Our DFT code often warns that a k-mesh, which is shifted off Γ, lacks the crystal's symmetry. For 107 bulk crystals with that warning, the HSE06 gaps were within 0.1 eV of VASP's. Its effect on the slabs is untested.", "warnings": ["Nothing tests how far the two crystals would react in time, or whether this interface could be grown. Other faces, endings or oxygen contents can give very different values."], "caution": "Some of these results are doubtful; see the notes after them.", "substrate": {"formula": "Rb2PtCl6", "space_group": "Fm-3m", "lattice_lengths_A": [9.836, 9.836, 9.836], "face": "(100)", "cells_in_the_ending": 1, "outer_planes_before_relaxing": "RbCl, PtCl₄ at 2.5 Å (the cut goes through a plane of Rb₂Cl₂, and leaves it partly filled, with RbCl)", "on_the_relaxed_bare_face": "each element's outermost atom lies at a depth of 0.0 Å for Cl, 0.3 Å for Rb and 2.3 Å for Pt", "hse06_gap_eV": 3.02, "r2scan_rvv10_gap_without_spin_orbit_coupling_eV": 2.03, "spin_orbit_coupling_included": true, "bare_ionisation_energy_eV": 6.34, "bare_electron_affinity_eV": 3.33}, "film": {"formula": "ZnO2H2", "space_group": "P2_12_12_1", "lattice_lengths_A": [4.765, 5.058, 8.44], "face": "(001)", "cells_in_the_ending": 1, "outer_planes_before_relaxing": "O, ZnH at 0.5 Å, H at 0.7 Å, O at 1.2 Å", "on_the_relaxed_bare_face": "each element's outermost atom lies at a depth of 0.0 Å for O, 0.3 Å for H and 0.8 Å for Zn", "note": "The lattice lengths are the unstrained crystal's, and the bare levels the strained film's.", "hse06_gap_eV": 4.92, "r2scan_rvv10_gap_without_spin_orbit_coupling_eV": 3.35, "spin_orbit_coupling_included": true, "bare_ionisation_energy_eV": 8.43, "bare_electron_affinity_eV": 3.5}, "fit": "2 cells of ZnO₂H₂(001) on 1 of Rb₂PtCl₆(100), with [110] along [011], in 48.4 Å² and 136 atoms; the film is strained by +3.2% and −2.8% in the plane and +0.6% along its normal", "values": {"valence_offset_eV": -0.21, "conduction_offset_eV": 1.7, "work_of_separation_J_per_m2": 0.32, "shortest_distance_across_A": 2.51, "interface_dipole_eV": 1.88, "alignment": "straddling (type I), with the lower conduction edge in Rb₂PtCl₆ and the higher valence edge in Rb₂PtCl₆"}, "standard_errors": {}, "definitions": {"valence_offset_eV": "The film's valence edge less the substrate's.", "conduction_offset_eV": "The film's conduction edge less the substrate's.", "work_of_separation_J_per_m2": "The energy to part the interface into two relaxed slabs, with the film still strained.", "shortest_distance_across_A": "The shortest distance between an atom of the substrate and one of the film.", "interface_dipole_eV": "How far joining raises the film's levels against the substrate's, from where a common vacuum level puts them."}, "search": ["the learned potential PET-MAD, with D3's dispersion, relaxed 32 placings, and has a work of separation of 0.33 J/m² for this one", "Rb₂PtCl₆ ends, before relaxing and in one cell of its face, in RbCl, PtCl₄ at 2.5 Å (the cut goes through a plane of Rb₂Cl₂, and leaves it partly filled, with RbCl)", "ZnO₂H₂ ends, before relaxing and in one cell of its face, in O, ZnH at 0.5 Å, H at 0.7 Å, O at 1.2 Å", "ZnO₂H₂ is chiral, and the search may have laid it in either hand"], "other_endings": [], "bonding": "shortest distance across 2.51 Å (Zn–Cl, the film's atom first); contacts within 1.17 times their covalent radii and 0.7 Å of both atoms' shortest: Zn–Cl 2.1 per nm² at 2.51 Å, O–Rb 2.1 per nm² at 2.70 Å, H–Rb 2.1 per nm² at 2.93 Å", "structure": {"cell_A": [[6.955, 0.0, 0.0], [0.0, 6.955, 0.0], [0.0, 0.0, 56.0]], "symbols": "Rb Cl Pt Cl Cl Cl Cl Cl Rb Rb Cl Pt Cl Cl Cl Cl Cl Rb Rb Cl Pt Cl Cl Cl Cl Cl Rb Rb Cl Pt Cl Cl Cl Cl Cl Rb O Zn H H O O H H Zn O O Zn H H O O H H Zn O O Zn H H O O H H Zn O O Zn H H O O H H Zn O O Zn H H O O H H Zn O O Zn H H O O H H Zn O O Zn H H O O H H Zn O O Zn H H O O H H Zn O O Zn H H O O H H Zn O O Zn H H O O H H Zn O", "substrate_atoms": 36, "positions_from_the_learned_potential_A": [[3.47, 6.95, 7.68], [3.47, 3.47, 7.36], [3.48, 3.47, 9.72], [1.81, 5.11, 9.75], [5.14, 1.83, 9.74], [1.82, 1.82, 9.75], [5.14, 5.12, 9.74], [3.48, 3.47, 12.05], [0.0, 3.47, 12.2], [3.48, 6.95, 12.26], [6.95, 6.95, 12.38], [0.0, 0.0, 14.71], [5.31, 1.65, 14.71], [1.65, 5.31, 14.71], [5.31, 5.31, 14.71], [1.65, 1.65, 14.71], [0.0, 0.0, 17.05], [3.48, 0.0, 17.17], [0.0, 3.48, 17.17], [3.48, 3.48, 17.3], [3.48, 3.48, 19.63], [1.83, 5.13, 19.63], [5.13, 1.83, 19.63], [1.83, 1.83, 19.63], [5.13, 5.13, 19.63], [3.48, 3.47, 21.97], [0.0, 3.48, 22.06], [3.48, 0.01, 22.11], [0.01, 0.03, 22.3], [6.95, 6.94, 24.6], [5.28, 1.62, 24.59], [1.67, 5.31, 24.54], [5.27, 5.31, 24.51], [1.68, 1.6, 24.63], [6.78, 6.82, 27.01], [0.03, 3.5, 26.57], [3.51, 1.49, 48.64], [5.14, 1.33, 47.82], [3.02, 2.67, 47.91], [6.44, 4.24, 48.31], [2.79, 3.44, 47.26], [5.72, 2.95, 46.95], [1.7, 2.59, 46.3], [6.52, 2.77, 46.39], [4.25, 3.79, 46.0], [4.54, 5.69, 45.65], [3.69, 3.06, 44.27], [1.78, 2.76, 43.92], [4.25, 1.58, 43.66], [4.1, 3.65, 43.59], [4.49, 0.83, 43.05], [4.96, 4.8, 42.62], [5.62, 1.72, 42.08], [4.24, 5.05, 42.0], [6.52, 4.04, 41.76], [6.22, 2.13, 41.41], [3.59, 1.28, 40.03], [5.5, 1.59, 39.68], [3.01, 2.78, 39.43], [6.65, 4.19, 39.34], [2.79, 3.52, 38.81], [5.8, 3.03, 38.38], [1.65, 2.63, 37.84], [6.52, 2.78, 37.76], [4.25, 3.79, 37.51], [4.53, 5.7, 37.17], [3.68, 3.08, 35.79], [1.78, 2.76, 35.44], [4.27, 1.56, 35.19], [4.1, 3.65, 35.1], [4.49, 0.83, 34.56], [4.96, 4.8, 34.14], [5.63, 1.7, 33.57], [4.22, 5.05, 33.53], [6.52, 4.03, 33.27], [6.22, 2.12, 32.9], [3.61, 1.24, 31.53], [5.52, 1.53, 31.16], [3.12, 2.79, 30.96], [6.68, 4.15, 30.91], [2.95, 3.58, 30.39], [5.86, 3.05, 29.95], [1.74, 2.79, 29.35], [6.76, 2.81, 29.44], [4.46, 4.04, 29.26], [3.85, 5.26, 28.07], [0.03, 4.97, 48.64], [1.66, 4.81, 47.82], [6.5, 6.15, 47.91], [2.96, 0.76, 48.31], [6.26, 6.92, 47.26], [2.25, 6.43, 46.95], [5.18, 6.07, 46.3], [3.04, 6.25, 46.39], [0.77, 0.32, 46.0], [1.06, 2.21, 45.65], [0.22, 6.54, 44.27], [5.26, 6.24, 43.92], [0.77, 5.05, 43.66], [0.62, 0.17, 43.59], [1.02, 4.31, 43.05], [1.49, 1.32, 42.62], [2.14, 5.2, 42.08], [0.76, 1.57, 42.0], [3.04, 0.56, 41.76], [2.74, 5.61, 41.41], [0.12, 4.76, 40.03], [2.02, 5.06, 39.68], [6.49, 6.26, 39.43], [3.17, 0.72, 39.34], [6.27, 0.04, 38.81], [2.32, 6.5, 38.38], [5.12, 6.11, 37.84], [3.04, 6.25, 37.76], [0.77, 0.31, 37.51], [1.06, 2.23, 37.17], [0.21, 6.55, 35.79], [5.26, 6.24, 35.44], [0.8, 5.04, 35.19], [0.62, 0.17, 35.1], [1.02, 4.31, 34.56], [1.49, 1.32, 34.14], [2.15, 5.19, 33.57], [0.74, 1.57, 33.53], [3.04, 0.57, 33.26], [2.75, 5.61, 32.9], [0.14, 4.76, 31.57], [2.03, 5.09, 31.16], [6.53, 6.24, 30.82], [3.24, 0.64, 30.83], [6.33, 0.06, 30.25], [2.37, 6.47, 29.82], [4.5, 5.76, 27.56], [2.95, 6.1, 29.08], [0.89, 0.51, 29.12], [1.01, 2.38, 28.86]], "relaxed_positions_A": [[3.47, 6.95, 7.68], [3.47, 3.47, 7.36], [3.48, 3.47, 9.72], [1.81, 5.11, 9.75], [5.14, 1.83, 9.74], [1.82, 1.82, 9.75], [5.14, 5.12, 9.74], [3.48, 3.47, 12.05], [0.0, 3.47, 12.2], [3.48, 6.95, 12.26], [6.95, 6.95, 12.38], [0.0, 0.0, 14.71], [5.31, 1.65, 14.71], [1.65, 5.31, 14.71], [5.31, 5.31, 14.71], [1.65, 1.65, 14.71], [0.0, 0.0, 17.05], [3.48, 0.0, 17.17], [0.0, 3.48, 17.17], [3.48, 3.48, 17.3], [3.48, 3.48, 19.63], [1.83, 5.13, 19.63], [5.13, 1.83, 19.63], [1.83, 1.83, 19.63], [5.13, 5.13, 19.63], [3.47, 3.47, 21.96], [0.01, 3.48, 22.09], [3.48, 0.01, 22.12], [0.03, 0.04, 22.27], [6.94, 6.94, 24.58], [5.29, 1.63, 24.56], [1.66, 5.31, 24.53], [5.27, 5.31, 24.48], [1.66, 1.61, 24.62], [6.79, 6.84, 26.97], [0.02, 3.51, 26.59], [3.52, 1.5, 48.63], [5.15, 1.34, 47.81], [3.03, 2.67, 47.91], [6.45, 4.24, 48.31], [2.8, 3.45, 47.25], [5.74, 2.96, 46.94], [1.71, 2.59, 46.3], [6.53, 2.78, 46.39], [4.26, 3.8, 45.99], [4.55, 5.69, 45.64], [3.71, 3.07, 44.27], [1.79, 2.77, 43.92], [4.26, 1.58, 43.65], [4.11, 3.65, 43.58], [4.51, 0.84, 43.05], [4.98, 4.8, 42.62], [5.63, 1.73, 42.07], [4.25, 5.06, 41.99], [6.53, 4.05, 41.75], [6.23, 2.14, 41.4], [3.61, 1.29, 40.02], [5.51, 1.59, 39.67], [3.02, 2.79, 39.42], [6.66, 4.2, 39.33], [2.8, 3.52, 38.8], [5.81, 3.03, 38.38], [1.66, 2.64, 37.84], [6.53, 2.78, 37.75], [4.26, 3.8, 37.51], [4.55, 5.71, 37.16], [3.7, 3.08, 35.79], [1.79, 2.77, 35.43], [4.29, 1.57, 35.18], [4.11, 3.65, 35.09], [4.51, 0.84, 34.56], [4.98, 4.8, 34.13], [5.64, 1.7, 33.56], [4.23, 5.05, 33.53], [6.53, 4.03, 33.27], [6.23, 2.12, 32.89], [3.61, 1.23, 31.52], [5.52, 1.52, 31.16], [3.14, 2.78, 30.95], [6.68, 4.15, 30.91], [2.96, 3.57, 30.39], [5.84, 3.03, 29.93], [1.76, 2.8, 29.34], [6.72, 2.82, 29.42], [4.44, 4.04, 29.24], [3.84, 5.23, 28.02], [0.04, 4.98, 48.63], [1.68, 4.82, 47.81], [6.51, 6.15, 47.91], [2.97, 0.76, 48.31], [6.28, 6.92, 47.25], [2.26, 6.44, 46.94], [5.19, 6.07, 46.3], [3.05, 6.26, 46.39], [0.78, 0.32, 45.99], [1.07, 2.22, 45.64], [0.23, 6.54, 44.27], [5.27, 6.24, 43.92], [0.79, 5.06, 43.65], [0.64, 0.18, 43.58], [1.03, 4.31, 43.05], [1.5, 1.33, 42.62], [2.16, 5.21, 42.07], [0.78, 1.58, 41.99], [3.05, 0.57, 41.75], [2.75, 5.62, 41.4], [0.13, 4.77, 40.02], [2.04, 5.07, 39.67], [6.5, 6.26, 39.42], [3.19, 0.72, 39.33], [6.28, 0.04, 38.8], [2.33, 6.51, 38.38], [5.14, 6.12, 37.84], [3.06, 6.26, 37.75], [0.78, 0.32, 37.51], [1.07, 2.23, 37.16], [0.22, 6.56, 35.79], [5.27, 6.24, 35.43], [0.81, 5.05, 35.18], [0.64, 0.18, 35.09], [1.03, 4.31, 34.56], [1.5, 1.33, 34.13], [2.16, 5.19, 33.57], [0.75, 1.57, 33.53], [3.05, 0.56, 33.27], [2.75, 5.61, 32.9], [0.14, 4.77, 31.56], [2.03, 5.08, 31.17], [6.53, 6.23, 30.79], [3.24, 0.63, 30.84], [6.33, 0.06, 30.22], [2.36, 6.45, 29.8], [4.49, 5.75, 27.54], [2.94, 6.09, 29.07], [0.9, 0.54, 29.14], [1.03, 2.39, 28.83]], "largest_force_eV_per_A": 0.069}, "notes_on_the_results": {"warnings": ["Rb₂PtCl₆'s bare levels, and so the dipole, are those of its partly filled plane, and may be far from a real surface's. So may the line-up, where the crystals hardly bond.", "The joined cell has rearranged, moving an atom of H in ZnO₂H₂ by 2.0 Å, and another search could end elsewhere."]}, "run_times": ["structure search with the learned potential PET-MAD and D3 (136 atoms): 413 s on 16 vCPUs (AMD EPYC).", "r²SCAN+rVV10 potentials and edges of a bulk crystal in our DFT code, 2 runs (9 to 20 atoms): 7 to 17 s each on 16 vCPUs (AMD EPYC, Intel Xeon).", "HSE06 band edges of a bulk crystal in our DFT code, 2 runs (9 to 20 atoms): 9 to 19 s each on 16 vCPUs (AMD EPYC).", "r²SCAN+rVV10 relaxation of a slab in our DFT code, 3 runs (36 to 136 atoms): 34 to 192 s each on 16 vCPUs (Intel Xeon).", "r²SCAN+rVV10 single point of a slab in our DFT code, 3 runs (36 to 136 atoms): 22 to 198 s each on 16 vCPUs (AMD EPYC, Intel Xeon)."]}